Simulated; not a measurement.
{"formula": "AlTa3(PO4)6", "space_group": "R3", "property": "spontaneous polarisation and its reversal", "method": {"name": "r²SCAN, by the Berry phase along a path from a relaxed non-polar structure, at 0 K", "program": "The DFT code, with our own scripts for that structure, the path, the branch and the barrier", "known_error": "The error of these figures isn't known, since our tests against measurement counted no such run."}, "notes": ["Of four far references that were found, DFT was given only the two that a learned potential, PET-OMat, chose after relaxing each itself. No value here is the potential's.", "References were sought only in the crystal's primitive cell. An antipolar order that needs a larger cell wasn't tried, and could lie far lower, even below the crystal.", "The search can miss a real ferroelectric, as in our tests it did NaNO₂, which reverses by turning its groups.", "The values leave out spin–orbit coupling.", "The remaining notes are on the crystal's structure and ground state.", "In a wide-gap oxide of Ti, V, Nb, Ta, Mo or W, the gap in r²SCAN is typically 0 to 15% below the measured edge of absorption, by our tests."], "caution": "Some of these results are doubtful; see the notes after them.", "values": {"spontaneous_polarisation_μC_per_cm2": null, "switching_barrier_upper_bound_meV_per_atom": null, "polar_well_depth_upper_bound_meV_per_atom": null, "ideal_switching_field_upper_bound_MV_per_cm": null}, "structure": {"cell": {"a": 8.584, "c": 22.076}, "sites": [["Al", "3a", 0, 0, 0.0004], ["Ta", "3a", 0, 0, 0.2169], ["Ta", "3a", 0, 0, 0.4994], ["Ta", "3a", 0, 0, 0.7151], ["P", "9b", 0.0045, 0.7272, 0.1042], ["P", "9b", 0.0144, 0.296, 0.6083], ["O", "9b", 0.0183, 0.1975, 0.265], ["O", "9b", 0.0324, 0.2005, 0.5517], ["O", "9b", 0.0357, 0.8303, 0.7633], ["O", "9b", 0.0415, 0.844, 0.0501], ["O", "9b", 0.1641, 0.6927, 0.8294], ["O", "9b", 0.1668, 0.4674, 0.329], ["O", "9b", 0.1645, 0.6966, 0.1156], ["O", "9b", 0.1799, 0.4722, 0.6177]], "relaxed_in": "r²SCAN", "starting_structure": "a guess, made by putting other elements into another crystal's structure, and relaxing or resizing it with learned potentials"}, "ground_state": {"method": "r²SCAN", "program": "dft", "energy_above_hull_meV_per_atom": 0, "magnetic_order": "none"}, "notes_on_the_results": {"notes": ["This run failed a check, so its figures are only in these notes, as calculated, and aren't given as values. The route that was found is so long and so high that it says little of the crystal's own polarisation.", "The polarisation came out as 97.8 μC/cm², along −c. The polarisation is the change from the reference, a non-polar structure halfway to the reversed crystal, on the one branch that the Berry phase follows over 19 points of a path from there to the crystal, which are interpolated and not relaxed. It is the charge that this route carries, and one that moves other atoms, or turns whole molecules, can give another size or the opposite sign.", "Relaxed with its symmetry held, the reference has space group R32, and came out 200 meV per atom above the crystal.", "With its own axes and origin, it has a = 8.648 Å and c = 20.245 Å, with Al at 3a (0, 0, 0), Ta at 3b (0, 0, 0.5), Ta at 6c (0, 0, 0.2539), P at 9d (0.2891, 0, 0), P at 9e (0.6911, 0, 0.5), O at 18f (0.0012, 0.8196, 0.1913), O at 18f (0.0061, 0.1908, 0.6933), O at 18f (0.0407, 0.8341, 0.5549) and O at 18f (0.0567, 0.205, 0.0535).", "From the reference to the crystal, the crystal's sites move along the polarisation by Al −0.41, Ta1 +0.42, Ta2 −0.39, Ta3 +0.28, P1 +0.98, P2 +0.89, O1 +0.52, O2 −0.33, O3 +0.60, O4 −0.32, O5 +0.23, O6 +0.28, O7 −0.49 and O8 −0.50 Å, measured from the mean of the O atoms. The largest shift in any direction is 1.17 Å, of O.", "Barrier to reversal: at most 1734 meV per atom, at 48% of the way from the crystal to the reference. The points between the two are interpolated and not relaxed, so the hump may be far smaller or absent on a better path, and another route could be easier. Without the hump, the barrier would be the reference's own height.", "Ideal switching field: at most 788 MV/cm, from the path's steepest slope of the energy against the polarisation, with the whole crystal turning over at once. Real crystals switch at far lower fields, by moving the walls between domains, if they don't break down first.", "The path has a gap at every point that was calculated, and the reference's is 3.32 eV.", "The search found only far references, which take a large shear, or a shift of over 1.2 Å for some atom or 0.56 Å as a root mean square. A real crystal may well not switch by so long a route.", "A path with a barrier of over 300 meV per atom doesn't show that a field could reverse the crystal."]}, "run_times": {"this_property": ["The learned potential PET-OMat, screening of polarisation-switching paths (34 atoms, 4 paths): 33 s on 4 vCPUs (Intel Xeon).", "r²SCAN relaxation, 4 runs (34 atoms): from 9 s (25 k-points, 2 steps) to 26 s (25 k-points, 17 steps) on 16 vCPUs, summing to 59 s.", "r²SCAN single point, 2 runs (34 atoms): 7 s (100 k-points) and 12 s (108 k-points) on 16 vCPUs.", "r²SCAN single point with band energies, 3 runs (34 atoms, 3×3×3 k-mesh): from 12 s (bands at 33 k-points) to 15 s (bands at 36 k-points) on 16 vCPUs, summing to 39 s.", "r²SCAN single point with Berry-phase polarisation, 21 runs (34 atoms, 3×3×3 k-mesh): 28 to 42 s each on 4 vCPUs (Intel Xeon), summing to 12 min.", "Together these used 80 vCPU-minutes."]}}